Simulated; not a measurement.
{"series": "Wet etching by F⁻, with 3 further water molecules: Si–GeH₃, with H or OH on the centre", "what_changes": "the number of OH groups on the centre", "about": "These values are gathered from the members' own records, and the series may have further members that aren't given here. A pair of members is compared in the methods that have both. The methods disagree on it if two put it in opposite orders, each by more than any stated margin, and it's otherwise too close to tell if one is within that margin. Signs are counted likewise. A percentage is null where the mean size is within the margin. Agreement between methods doesn't show that they're right.", "quantities": [{"quantity": "the free-energy barrier at 25 °C, in kJ/mol, as the largest rise from the separate reactants, their complex or an intermediate", "methods_and_checks": ["Each cluster is a free molecule, whose name gives the bond that breaks after a dash, or as atoms 1 and 2 of its SMILES, and one step's rate isn't a film's etch rate. The functionals' values are def2-TZVPD single points by PySCF 2.15.1, in SMD water unless another continuum is named, on B3LYP-D4's structures, which a learned potential proposed, and with B3LYP-D4's vibrations. Any CCSD(T) is Psi4 1.11's DLPNO, with MP2's correction to the basis limit and ωB97M-V's solvation. The separate reactants are the cluster alone, and the etchant with its waters, each at 1 mol/L but for water, which is pure. Every method's barrier is along the path whose top is the lowest found by ωB97M-V, though it may start from a minimum beside that path, and every method's highest free energy is on that same path, which needn't be the lowest by the other methods. These calculations missed their check against measurements. ωB97M-V's barriers are 13 kJ/mol (17%) off on average for molecules in water, and order 49 of 53 clearly different pairs rightly, but its differences are about as far off as the measured ones are large. Against films' etch rates it's 27 kJ/mol (30%) off for Si, Ge and their compounds, and 44 (54%) too low for metals' oxides. It orders only 24 of 35 clear pairs of films rightly, and wrongly makes nitride faster than silica in dilute HF, and Ge slower than Si in H₂O₂."], "members": [{"member": "SiH₃–GeH₃", "note": "Associative.", "ωB97M-V": 71.6, "PBE0-D3(BJ)": 76.6, "r²SCAN-D4": 67.0, "LC-ωPBE-D3(BJ)": 89.3, "CCSD(T)": 78.6, "ωB97M-V in C-PCM": 59.9}, {"member": "SiH₂(OH)–GeH₃", "note": "Associative. Its record lists a doubt.", "ωB97M-V": 31.6, "PBE0-D3(BJ)": 37.3, "r²SCAN-D4": 30.6, "LC-ωPBE-D3(BJ)": 59.1, "CCSD(T)": 35.4, "ωB97M-V in C-PCM": 29.9}, {"member": "Si(OH)₃–GeH₃", "note": "Associative.", "ωB97M-V": 33.0, "PBE0-D3(BJ)": 41.1, "r²SCAN-D4": 30.6, "LC-ωPBE-D3(BJ)": 54.4, "ωB97M-V in C-PCM": 31.2}], "agreement": {"margin": 4.0, "all methods": {"on_each_member's_sign": {"agree": 3, "disagree": 0}, "on_each_pair's_order": {"agree": 2, "disagree": 0, "too_close_to_tell": 1}}, "PBE0-D3(BJ) against ωB97M-V": {"on_each_member's_sign": {"agree": 3, "disagree": 0}, "on_each_pair's_order": {"agree": 2, "disagree": 0, "too_close_to_tell": 1}, "mean_difference": 6.27, "mean_absolute_difference_as_percent_of_the_mean_size": 13.8, "mean_absolute_difference_in_changes_between_members_as_percent_of_their_mean_size": 7.8}, "r²SCAN-D4 against ωB97M-V": {"on_each_member's_sign": {"agree": 3, "disagree": 0}, "on_each_pair's_order": {"agree": 2, "disagree": 0, "too_close_to_tell": 1}, "mean_difference": -2.67, "mean_absolute_difference_as_percent_of_the_mean_size": 5.9, "mean_absolute_difference_in_changes_between_members_as_percent_of_their_mean_size": 9.0}, "LC-ωPBE-D3(BJ) against ωB97M-V": {"on_each_member's_sign": {"agree": 3, "disagree": 0}, "on_each_pair's_order": {"agree": 2, "disagree": 0, "too_close_to_tell": 1}, "mean_difference": 22.2, "mean_absolute_difference_as_percent_of_the_mean_size": 48.9, "mean_absolute_difference_in_changes_between_members_as_percent_of_their_mean_size": 24.5}, "ωB97M-V in C-PCM against ωB97M-V": {"on_each_member's_sign": {"agree": 3, "disagree": 0}, "on_each_pair's_order": {"agree": 2, "disagree": 0, "too_close_to_tell": 1}, "mean_difference": -5.07, "mean_absolute_difference_as_percent_of_the_mean_size": 11.2, "mean_absolute_difference_in_changes_between_members_as_percent_of_their_mean_size": 25.0}, "CCSD(T) against ωB97M-V": {"on_each_member's_sign": {"agree": 2, "disagree": 0}, "on_each_pair's_order": {"agree": 1, "disagree": 0}, "mean_difference": 5.4, "mean_absolute_difference_as_percent_of_the_mean_size": 10.5, "mean_absolute_difference_in_changes_between_members_as_percent_of_their_mean_size": 8.0}}}, {"quantity": "the path's highest free energy above the separate reactants at 25 °C, in kJ/mol", "methods_and_checks": ["Each cluster is a free molecule, whose name gives the bond that breaks after a dash, or as atoms 1 and 2 of its SMILES, and one step's rate isn't a film's etch rate. The functionals' values are def2-TZVPD single points by PySCF 2.15.1, in SMD water unless another continuum is named, on B3LYP-D4's structures, which a learned potential proposed, and with B3LYP-D4's vibrations. Any CCSD(T) is Psi4 1.11's DLPNO, with MP2's correction to the basis limit and ωB97M-V's solvation. The separate reactants are the cluster alone, and the etchant with its waters, each at 1 mol/L but for water, which is pure. Every method's barrier is along the path whose top is the lowest found by ωB97M-V, though it may start from a minimum beside that path, and every method's highest free energy is on that same path, which needn't be the lowest by the other methods. These calculations missed their check against measurements. ωB97M-V's barriers are 13 kJ/mol (17%) off on average for molecules in water, and order 49 of 53 clearly different pairs rightly, but its differences are about as far off as the measured ones are large. Against films' etch rates it's 27 kJ/mol (30%) off for Si, Ge and their compounds, and 44 (54%) too low for metals' oxides. It orders only 24 of 35 clear pairs of films rightly, and wrongly makes nitride faster than silica in dilute HF, and Ge slower than Si in H₂O₂."], "members": [{"member": "SiH₃–GeH₃", "ωB97M-V": 71.6, "PBE0-D3(BJ)": 76.6, "r²SCAN-D4": 67.0, "LC-ωPBE-D3(BJ)": 89.3, "CCSD(T)": 78.6, "ωB97M-V in C-PCM": 59.9}, {"member": "SiH₂(OH)–GeH₃", "ωB97M-V": 31.6, "PBE0-D3(BJ)": 37.3, "r²SCAN-D4": 30.6, "LC-ωPBE-D3(BJ)": 59.1, "CCSD(T)": 35.4, "ωB97M-V in C-PCM": 29.9}, {"member": "Si(OH)₃–GeH₃", "ωB97M-V": 33.0, "PBE0-D3(BJ)": 41.1, "r²SCAN-D4": 30.6, "LC-ωPBE-D3(BJ)": 54.4, "ωB97M-V in C-PCM": 31.2}], "agreement": {"margin": 4.0, "all methods": {"on_each_member's_sign": {"agree": 3, "disagree": 0}, "on_each_pair's_order": {"agree": 2, "disagree": 0, "too_close_to_tell": 1}}, "PBE0-D3(BJ) against ωB97M-V": {"on_each_member's_sign": {"agree": 3, "disagree": 0}, "on_each_pair's_order": {"agree": 2, "disagree": 0, "too_close_to_tell": 1}, "mean_difference": 6.27, "mean_absolute_difference_as_percent_of_the_mean_size": 13.8, "mean_absolute_difference_in_changes_between_members_as_percent_of_their_mean_size": 7.8}, "r²SCAN-D4 against ωB97M-V": {"on_each_member's_sign": {"agree": 3, "disagree": 0}, "on_each_pair's_order": {"agree": 2, "disagree": 0, "too_close_to_tell": 1}, "mean_difference": -2.67, "mean_absolute_difference_as_percent_of_the_mean_size": 5.9, "mean_absolute_difference_in_changes_between_members_as_percent_of_their_mean_size": 9.0}, "LC-ωPBE-D3(BJ) against ωB97M-V": {"on_each_member's_sign": {"agree": 3, "disagree": 0}, "on_each_pair's_order": {"agree": 2, "disagree": 0, "too_close_to_tell": 1}, "mean_difference": 22.2, "mean_absolute_difference_as_percent_of_the_mean_size": 48.9, "mean_absolute_difference_in_changes_between_members_as_percent_of_their_mean_size": 24.5}, "ωB97M-V in C-PCM against ωB97M-V": {"on_each_member's_sign": {"agree": 3, "disagree": 0}, "on_each_pair's_order": {"agree": 2, "disagree": 0, "too_close_to_tell": 1}, "mean_difference": -5.07, "mean_absolute_difference_as_percent_of_the_mean_size": 11.2, "mean_absolute_difference_in_changes_between_members_as_percent_of_their_mean_size": 25.0}, "CCSD(T) against ωB97M-V": {"on_each_member's_sign": {"agree": 2, "disagree": 0}, "on_each_pair's_order": {"agree": 1, "disagree": 0}, "mean_difference": 5.4, "mean_absolute_difference_as_percent_of_the_mean_size": 10.5, "mean_absolute_difference_in_changes_between_members_as_percent_of_their_mean_size": 8.0}}}]}